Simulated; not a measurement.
{"material": "amorphous Si₅₆Mg₄₄ oxynitride with 30% N", "family": "silicate, aluminate and oxynitride glasses", "design": {"Al": 0, "Mg": 44, "Sr": 0, "La": 0, "Y": 0, "Sc": 0, "Ta": 0, "Ti": 0, "nitrogen": 30}, "nominal_atomic_percent": {"Si": 23.76, "Mg": 18.67, "O": 40.3, "N": 17.27}, "method": "One small cell of this glass, which a learned potential quenched from the melt. r²SCAN in the DFT code relaxed the atoms without spin, in a cell whose volume the potential had set, and HSE06 was run on the result. A gap lies between a cell's highest filled and lowest empty levels at Γ, so tail and defect states count. The formation energy is from the elements' crystals and O₂ and N₂ molecules, with no correction. The quench is many orders of magnitude faster than any real melt's, and the glass has no hydrogen or pores, so a deposited film may be denser or lighter. This composition may crystallise, unmix or lose nitrogen when it is really melted.", "check_against_measurements": "None of these values has been checked against measurements.", "atoms_in_the_cell": {"Mg": 15, "N": 14, "O": 32, "Si": 19}, "shows_crystalline_order": false, "formation_energy_ev_per_atom": -2.307, "r2scan_gap_ev": 3.356, "hse06_gap_ev": 4.262, "relaxation": {"converged": true, "steps": 5, "energy_change_ev": -0.081, "largest_force_left_ev_per_angstrom": 0.039}, "structure_from_the_learned_potential": {"cubic_cell_side_angstrom": 9.866, "positions_angstrom": {"Mg": [[4.869, 4.051, 0.88], [2.194, 5.788, 6.222], [3.077, 3.186, 3.303], [3.51, 1.064, 5.331], [8.781, 3.419, 0.893], [7.547, 3.983, 6.193], [2.011, 8.061, 1.553], [2.253, 8.613, 7.709], [6.112, 0.081, 7.249], [7.06, 5.088, 3.238], [7.965, 9.704, 5.021], [6.894, 1.251, 0.908], [0.286, 3.928, 7.994], [5.271, 9.588, 2.823], [0.889, 0.438, 3.321]], "N": [[1.552, 4.305, 2.575], [1.733, 0.502, 1.368], [7.87, 5.969, 5.906], [1.232, 2.496, 6.919], [8.679, 8.435, 3.511], [8.415, 6.978, 8.505], [9.495, 8.712, 0.751], [7.731, 6.869, 1.048], [1.537, 8.403, 3.678], [3.122, 5.133, 0.487], [5.488, 5.917, 9.073], [4.484, 7.847, 1.857], [3.235, 7.82, 9.289], [5.794, 3.655, 7.448]], "O": [[4.424, 2.588, 4.609], [9.536, 1.017, 4.943], [5.24, 5.126, 2.463], [0.763, 6.422, 0.782], [6.777, 3.271, 0.307], [5.278, 6.177, 6.269], [4.358, 0.266, 0.575], [8.318, 3.322, 7.941], [0.336, 6.088, 4.206], [0.511, 5.722, 7.2], [1.935, 1.826, 4.336], [9.666, 7.943, 5.972], [8.749, 4.448, 2.569], [3.794, 2.51, 1.639], [6.729, 8.462, 6.115], [0.909, 0.289, 8.653], [6.158, 6.916, 3.94], [2.781, 2.039, 9.191], [6.901, 9.367, 1.718], [5.951, 8.43, 9.237], [2.591, 7.669, 6.086], [9.031, 1.47, 0.738], [0.539, 4.021, 0.022], [3.029, 0.444, 7.117], [6.873, 3.591, 4.459], [6.462, 1.133, 5.514], [3.544, 6.594, 4.011], [6.632, 1.265, 8.66], [0.09, 3.683, 4.867], [3.462, 5.369, 7.707], [4.028, 9.275, 4.398], [6.152, 1.527, 2.903]], "Si": [[6.0, 2.241, 4.359], [4.798, 6.604, 2.95], [1.559, 4.866, 0.979], [6.547, 6.945, 5.583], [3.102, 1.355, 0.78], [4.541, 8.517, 0.301], [8.14, 8.4, 1.923], [1.982, 1.413, 7.929], [6.821, 7.002, 9.383], [3.666, 6.162, 9.212], [0.1, 7.702, 4.305], [9.25, 7.111, 0.165], [5.151, 5.151, 7.53], [2.95, 8.056, 4.553], [0.318, 0.38, 0.386], [9.057, 6.65, 6.884], [0.675, 2.221, 5.355], [6.838, 2.873, 8.516], [0.208, 4.612, 3.496]]}}, "structure_relaxed_by_dft": {"cubic_cell_side_angstrom": 9.866, "positions_angstrom": {"Mg": [[4.878, 4.048, 0.876], [2.197, 5.799, 6.251], [3.069, 3.177, 3.283], [3.519, 1.108, 5.327], [8.77, 3.411, 0.905], [7.557, 3.977, 6.191], [1.984, 8.077, 1.556], [2.289, 8.622, 7.704], [6.131, 0.082, 7.229], [7.063, 5.091, 3.269], [7.949, 9.73, 4.994], [6.876, 1.232, 0.877], [0.275, 3.911, 8.016], [5.268, 9.612, 2.835], [0.895, 0.434, 3.326]], "N": [[1.554, 4.32, 2.596], [1.735, 0.486, 1.352], [7.868, 5.957, 5.91], [1.227, 2.501, 6.912], [8.667, 8.422, 3.525], [8.414, 6.938, 8.513], [9.492, 8.709, 0.773], [7.736, 6.886, 1.063], [1.529, 8.398, 3.694], [3.123, 5.125, 0.496], [5.49, 5.901, 9.084], [4.486, 7.861, 1.865], [3.241, 7.814, 9.302], [5.811, 3.654, 7.42]], "O": [[4.422, 2.637, 4.599], [9.521, 1.027, 4.93], [5.257, 5.129, 2.45], [0.774, 6.426, 0.78], [6.77, 3.27, 0.297], [5.276, 6.194, 6.274], [4.375, 0.271, 0.56], [8.316, 3.307, 7.941], [0.333, 6.082, 4.237], [0.502, 5.699, 7.193], [1.931, 1.825, 4.334], [9.677, 7.941, 5.993], [8.746, 4.49, 2.566], [3.783, 2.5, 1.627], [6.736, 8.464, 6.097], [0.925, 0.274, 8.638], [6.163, 6.902, 3.942], [2.768, 2.038, 9.178], [6.899, 9.37, 1.736], [5.971, 8.414, 9.248], [2.611, 7.667, 6.087], [9.026, 1.46, 0.728], [0.537, 4.013, 0.045], [3.039, 0.458, 7.106], [6.898, 3.576, 4.456], [6.423, 1.135, 5.499], [3.555, 6.603, 4.001], [6.629, 1.271, 8.645], [0.052, 3.663, 4.853], [3.475, 5.367, 7.717], [4.008, 9.301, 4.393], [6.129, 1.55, 2.897]], "Si": [[5.989, 2.257, 4.35], [4.81, 6.6, 2.939], [1.56, 4.863, 0.992], [6.551, 6.94, 5.582], [3.096, 1.349, 0.761], [4.555, 8.515, 0.3], [8.132, 8.401, 1.936], [1.98, 1.414, 7.91], [6.832, 6.977, 9.405], [3.687, 6.154, 9.229], [0.094, 7.697, 4.326], [9.245, 7.106, 0.184], [5.16, 5.149, 7.521], [2.955, 8.062, 4.55], [0.312, 0.367, 0.373], [9.053, 6.637, 6.877], [0.669, 2.222, 5.343], [6.838, 2.883, 8.515], [0.196, 4.617, 3.504]]}}, "run_times": ["a learned potential's quench at 7 K/ps in LAMMPS, 4 melts to a run, 4 runs (396 to 403 atoms): 3,440 to 5,060 s each on 4 vCPUs (AMD EPYC, Intel Xeon).", "a learned potential's quench of 6 small cells in LAMMPS (80 atoms): 235 s on 4 vCPUs (AMD EPYC).", "r²SCAN relaxation, 6 runs (80 to 83 atoms): 13 to 58 s each on 16 vCPUs (AMD EPYC, Intel Xeon).", "r²SCAN single point, 6 runs (80 to 83 atoms): 5 to 10 s each on 16 vCPUs (AMD EPYC, Intel Xeon).", "HSE06 single point, 6 runs (80 to 83 atoms): 14 to 28 s each on 16 vCPUs (AMD EPYC, Intel Xeon)."]}